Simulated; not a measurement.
{"material": "P4/mmm TiAl(110) on F-43m HoAuSn(110)", "family": "metals on semiconductors and insulators", "design": {"substrate": "HoAuSn", "film": "TiAl", "fit": 1}, "method": "One abrupt interface between two stoichiometric slabs in vacuum, at 0 K, with the film strained to the substrate. Indices are on the axes of each space group's standard setting. Each crystal was relaxed beforehand in r²SCAN+rVV10 in VASP. The learned potential PET-MAD ranked its faces and endings, and with D3 chose the arrangement, and but for magnetic metals and some other magnets set the film's thinning and inner displacements and each slab's far face, which DFT holds as they are. r²SCAN+rVV10 in our DFT code (PAW, 480 eV, dipole correction) relaxed up to 6 Å on each side of the interface, and the same atoms of each slab alone, for up to three pairs of endings. The values are those of the pair with the highest work of separation less the cost of its two cuts, which is the potential's less what the bare slabs gain in DFT. Band edges are those of the unstrained bulk crystals in HSE06, plus any spin–orbit shift from r²SCAN in VASP, lined up by the atoms' potentials in each slab's middle, and followed to the interface along any field there.", "check_against_measurements": {"summary": "The barriers were compared with published measurements on 249 pairs, whatever face was measured and with a pair's two barriers related by its measured gap, and were 0.45 eV off for electrons and 0.53 for holes (root mean square), with the largest misses on wide gaps. Their differences between two substrates under one metal beat predicting none, though for electrons only narrowly without the gaps of over 5 eV, but those between two metals on one substrate didn't: they were 0.44 eV off against 0.38, though 70% of those measured at 0.2 eV or more had the right sign. The works were compared with those of 62 pairs, mostly from liquid drops on ceramics or glass and then raised by 28% (the median by which the solid metals' calculated surface energies exceed their liquids' measured surface tensions), and were 0.76 J/m² too high on average, most of all on nitrides, SiC and diamond, and their differences were worse than predicting none (1.04 against 0.54 J/m²). The dipole is unchecked. Where two metals' barriers were calculated to differ by 0.65 eV or more, the measured difference was typically a third of that, so a ranking of metals is the calculation's, and may not hold in real contacts. The 25 electron barriers that were calculated at 0.6 eV or less, with 1.5 eV or more for holes, were 0.5 eV too low on average. About a fifth of the library was added after this comparison: most of its magnets, ordered alloys and semimetals, every crystal of over 24 atoms, and those with Pr, Nd or a noble gas. Eleven electron barriers with those metals, seven of them Cr's, were then 0.77 eV off, or 0.43 without Cr on BN, which was 2.2 eV too low. Three more were stopped unfinished.", "properties": {"electron barrier": {"bar": "missed, with an error in a change of substrate of 0.63 eV, against a bar of 0.40 and 1.31 for predicting no change", "least_change_taken_as_resolved": "0.65 eV"}, "hole barrier": {"bar": "missed, with an error in a change of substrate of 0.80 eV, against a bar of 0.40 and 1.71 for predicting no change", "least_change_taken_as_resolved": "0.8 eV"}}, "failed": {"a barrier's change between two metals on one substrate": "an error of 0.44 eV, against a bar of 0.40 and 0.38 for predicting no change", "work of separation": "an error in a change of 1.04 J/m², against a bar of 0.45 and 0.54 for predicting no change"}}, "known_limit": "Against measurements of liquid metals on crystals with a gap, this method's works of separation did worse than predicting no change. They are those of ideal, clean faces, and can be many times the measured ones, above all on diamond, SiC and nitrides. Where our DFT code holds a lanthanide's 4f shell in the core, it uses pslibrary's PAW files with an added f projector. That projector was set by agreement with VASP, so a repeat in VASP isn't wholly independent.", "warnings": ["The 4f electrons of Ho are held in the core, as for a trivalent atom, by pslibrary's PAW files with an added f projector that was set by agreement with VASP.", "Nothing tests how far the two crystals would react in time, or whether this interface could be grown. Other faces, endings or oxygen contents can give very different values."], "caution": "Some of these results are doubtful; see the notes after them.", "substrate": {"formula": "HoAuSn", "space_group": "F-43m", "lattice_lengths_A": [6.638, 6.638, 6.638], "face": "(110)", "cells_in_the_ending": 1, "outer_planes_before_relaxing": "HoAuSn, HoAuSn at 2.3 Å", "on_the_relaxed_bare_face": "each element's outermost atom lies at a depth of 0.0 Å for Sn, 0.2 Å for Ho and 0.3 Å for Au", "hse06_gap_eV": 0.04, "r2scan_rvv10_gap_without_spin_orbit_coupling_eV": 0.12, "spin_orbit_coupling_included": true, "bare_ionisation_energy_eV": 3.93, "bare_electron_affinity_eV": 3.89}, "film": {"formula": "TiAl", "space_group": "P4/mmm", "lattice_lengths_A": [2.806, 2.806, 4.061], "face": "(110)", "cells_in_the_ending": 1, "outer_planes_before_relaxing": "TiAl, TiAl at 2.0 Å", "on_the_relaxed_bare_face": "each element's outermost atom lies at a depth of 0.0 Å for Al and 0.0 Å for Ti", "note": "The lattice lengths are the unstrained crystal's, and the bare levels the strained film's.", "bare_work_function_eV": 4.22}, "fit": "6 cells of TiAl(110) on 3 of HoAuSn(110), with [001] along [1-1-2], in 93.5 Å² and 162 atoms; the film is strained by +0.1% and −3.4% in the plane and +1.9% along its normal", "values": {"electron_barrier_eV": 0.08, "hole_barrier_eV": -0.04, "work_of_separation_J_per_m2": 2.23, "shortest_distance_across_A": 2.57, "interface_dipole_eV": 0.25}, "standard_errors": {"electron_barrier_eV": 0.2, "hole_barrier_eV": 0.2, "interface_dipole_eV": 0.2}, "definitions": {"electron_barrier_eV": "The substrate's conduction edge less the Fermi level.", "hole_barrier_eV": "The Fermi level less the substrate's valence edge.", "work_of_separation_J_per_m2": "The energy to part the interface into two relaxed slabs, with the film still strained.", "shortest_distance_across_A": "The shortest distance between an atom of the substrate and one of the film.", "interface_dipole_eV": "How far joining raises the film's levels against the substrate's, from where a common vacuum level puts them.", "standard_errors": "Rough allowances for tied endings, a field in a slab, charge in r²SCAN's bands or a semimetal's gap on the k-mesh. They aren't statistical, and leave out the method's own error."}, "search": ["the learned potential PET-MAD, with D3's dispersion, relaxed 32 placings, and has a work of separation of 2.36 J/m² for this one", "HoAuSn ends, before relaxing and in one cell of its face, in HoAuSn, HoAuSn at 2.3 Å", "TiAl ends, before relaxing and in one cell of its face, in TiAl, TiAl at 2.0 Å", "TiAl's (110) is (100) on the fcc-like axes that are often used for it", "the potential has no spin, and was given Y in place of Ho"], "other_endings": [], "bonding": "shortest distance across 2.57 Å (Al–Au, the film's atom first); contacts within 1.17 times their covalent radii and 0.7 Å of both atoms' shortest: Al–Au 3.2 per nm² at 2.57–2.87 Å, Ti–Sn 4.3 per nm² at 2.73–3.37 Å, Ti–Au 4.3 per nm² at 2.77–3.18 Å, Al–Ho 3.2 per nm² at 2.89–3.15 Å, Al–Sn 2.1 per nm² at 2.92–3.00 Å, Ti–Ho 5.3 per nm² at 3.05–3.54 Å", "structure": {"cell_A": [[4.694, 6.638, 0.0], [-9.387, 6.638, 0.0], [0.0, 0.0, 48.0]], "symbols": "Ho Au Sn Ho Au Sn Ho Au Sn Ho Au Sn Ho Au Sn Ho Au Sn Ho Au Sn Ho Au Sn Ho Au Sn Ho Au Sn Ho Au Sn Ho Au Sn Ho Au Sn Ho Au Sn Ho Au Sn Ho Au Sn Ho Au Sn Ho Au Sn Ho Au Sn Ho Au Sn Ho Au Sn Ho Au Sn Ho Au Sn Ho Au Sn Ho Au Sn Ho Au Sn Ho Au Sn Ho Au Sn Ho Au Sn Ho Au Sn Ti Al Ti Al Ti Al Ti Al Ti Al Ti Al Ti Al Ti Al Ti Al Ti Al Ti Al Ti Al Ti Al Ti Al Ti Al Ti Al Ti Al Ti Al Ti Al Ti Al Ti Al Ti Al Ti Al Ti Al Ti Al Ti Al Ti Al Ti Al Ti Al Ti Al Ti Al Ti Al Ti Al Ti Al Ti Al Ti Al", "substrate_atoms": 90, "positions_from_the_learned_potential_A": [[-2.35, 9.98, 7.22], [-4.69, 8.17, 7.2], [-2.35, 6.6, 7.01], [-4.69, 6.66, 9.54], [-7.04, 5.0, 9.57], [-4.69, 9.98, 9.55], [-2.35, 9.96, 11.93], [-4.69, 8.3, 11.93], [-2.35, 6.64, 11.93], [-4.69, 6.64, 14.28], [-7.04, 4.98, 14.28], [-4.69, 9.96, 14.28], [-2.35, 9.96, 16.63], [-4.69, 8.3, 16.63], [-2.35, 6.64, 16.63], [-4.69, 6.64, 18.97], [-2.35, 11.62, 18.97], [-4.69, 9.96, 18.97], [-2.35, 9.96, 21.32], [-4.69, 8.3, 21.32], [-2.35, 6.64, 21.32], [-4.69, 6.64, 23.67], [-7.04, 4.98, 23.67], [-4.69, 9.96, 23.67], [-2.35, 9.98, 26.09], [-4.69, 8.27, 26.02], [-2.32, 6.63, 26.09], [-4.73, 6.53, 28.32], [-2.56, 11.63, 28.57], [-4.84, 9.75, 28.48], [2.34, 3.34, 7.22], [-0.0, 1.53, 7.2], [-7.04, 6.6, 7.01], [0.0, 0.02, 9.54], [2.35, 5.0, 9.57], [-0.0, 3.35, 9.55], [2.35, 3.32, 11.93], [0.0, 1.66, 11.93], [-7.04, 6.64, 11.93], [0.0, 0.0, 14.28], [2.35, 4.98, 14.28], [0.0, 3.32, 14.28], [2.35, 3.32, 16.63], [0.0, 1.66, 16.63], [-7.04, 6.64, 16.63], [0.0, 0.0, 18.97], [2.35, 4.98, 18.97], [0.0, 3.32, 18.97], [2.35, 3.32, 21.32], [0.0, 1.66, 21.32], [-7.04, 6.64, 21.32], [0.0, 0.0, 23.67], [2.35, 4.98, 23.67], [0.0, 3.32, 23.67], [2.37, 3.35, 26.02], [-0.01, 1.69, 25.95], [-7.08, 6.6, 26.04], [-0.12, 0.1, 28.34], [2.38, 4.94, 28.67], [0.15, 3.27, 28.27], [-2.35, 3.34, 7.22], [-0.0, 8.17, 7.2], [2.35, 6.6, 7.01], [0.0, 6.66, 9.54], [-2.35, 5.0, 9.57], [-4.69, 3.35, 9.55], [-2.35, 3.32, 11.93], [0.0, 8.3, 11.93], [2.35, 6.64, 11.93], [0.0, 6.64, 14.28], [-2.35, 4.98, 14.28], [-4.69, 3.32, 14.28], [-2.35, 3.32, 16.63], [0.0, 8.3, 16.63], [2.35, 6.64, 16.63], [-0.0, 6.64, 18.97], [-2.35, 4.98, 18.97], [-0.0, 9.96, 18.97], [-2.35, 3.32, 21.32], [0.0, 8.3, 21.32], [2.35, 6.64, 21.32], [-0.0, 6.64, 23.67], [-2.35, 4.98, 23.67], [-4.69, 3.32, 23.67], [-2.36, 3.41, 26.13], [0.02, 8.34, 26.0], [2.35, 6.64, 26.03], [0.07, 6.72, 28.35], [-2.14, 4.89, 28.72], [-0.07, 9.99, 28.56], [0.26, 7.66, 40.99], [-4.83, 3.79, 40.97], [1.82, 6.55, 38.98], [-3.26, 2.68, 39.0], [0.26, 7.66, 36.97], [-1.7, 1.57, 36.97], [1.81, 6.55, 35.0], [-3.27, 2.69, 34.99], [0.25, 7.67, 33.0], [-1.7, 1.59, 33.03], [1.89, 6.53, 31.03], [-3.25, 2.58, 30.95], [-2.09, 4.34, 40.99], [-2.48, 7.11, 40.97], [-0.52, 3.23, 38.98], [-0.91, 6.0, 39.0], [-2.09, 4.34, 36.97], [0.65, 4.89, 36.97], [-0.52, 3.24, 35.0], [-0.93, 6.01, 34.98], [-2.11, 4.32, 32.99], [0.64, 4.89, 32.98], [-0.57, 3.23, 30.92], [-0.92, 5.98, 31.07], [-2.87, 9.87, 40.99], [-7.96, 6.0, 40.97], [-1.31, 8.76, 38.98], [-6.39, 4.89, 39.0], [-2.87, 9.87, 36.97], [-4.83, 3.79, 36.97], [-1.32, 8.77, 34.97], [-6.39, 4.89, 34.96], [-2.87, 9.87, 32.91], [-4.84, 3.77, 32.93], [-1.29, 8.72, 30.89], [-6.38, 4.92, 30.98], [-5.22, 6.55, 40.99], [-5.61, 9.32, 40.97], [-3.65, 5.45, 38.98], [-4.04, 8.21, 39.0], [-5.22, 6.55, 36.97], [-2.48, 7.11, 36.97], [-3.67, 5.45, 34.97], [-4.04, 8.21, 34.95], [-5.23, 6.57, 32.93], [-2.49, 7.11, 32.94], [-3.6, 5.4, 30.97], [-4.05, 8.22, 30.92], [3.39, 5.45, 40.99], [-1.7, 1.58, 40.97], [-4.43, 10.98, 38.98], [-0.13, 0.47, 39.0], [3.39, 5.45, 36.97], [-7.96, 6.0, 36.97], [-4.42, 10.97, 34.98], [-0.12, 0.47, 34.98], [3.38, 5.42, 33.04], [-7.94, 6.01, 32.97], [-4.45, 11.12, 30.89], [-0.16, 0.53, 31.22], [1.04, 2.13, 40.99], [0.65, 4.89, 40.97], [-6.78, 7.66, 38.98], [2.21, 3.79, 39.0], [1.04, 2.13, 36.97], [-5.61, 9.32, 36.97], [-6.77, 7.66, 34.98], [2.22, 3.78, 34.99], [1.08, 2.16, 32.99], [-5.59, 9.32, 32.9], [-6.85, 7.65, 30.84], [2.19, 3.82, 31.01]], "relaxed_positions_A": [[-2.35, 9.98, 7.22], [-4.69, 8.17, 7.2], [-2.35, 6.6, 7.01], [-4.69, 6.66, 9.54], [-7.04, 5.0, 9.57], [-4.69, 9.98, 9.55], [-2.35, 9.96, 11.93], [-4.69, 8.3, 11.93], [-2.35, 6.64, 11.93], [-4.69, 6.64, 14.28], [-7.04, 4.98, 14.28], [-4.69, 9.96, 14.28], [-2.35, 9.96, 16.63], [-4.69, 8.3, 16.63], [-2.35, 6.64, 16.63], [-4.69, 6.64, 18.97], [-2.35, 11.62, 18.97], [-4.69, 9.96, 18.97], [-2.35, 9.96, 21.32], [-4.69, 8.3, 21.32], [-2.35, 6.64, 21.32], [-4.69, 6.64, 23.67], [-7.04, 4.98, 23.67], [-4.69, 9.96, 23.67], [-2.32, 9.98, 26.08], [-4.66, 8.28, 25.99], [-2.29, 6.62, 26.06], [-4.68, 6.53, 28.29], [-2.51, 11.7, 28.51], [-4.79, 9.77, 28.4], [2.34, 3.34, 7.22], [-0.0, 1.53, 7.2], [-7.04, 6.6, 7.01], [0.0, 0.02, 9.54], [2.35, 5.0, 9.57], [-0.0, 3.35, 9.55], [2.35, 3.32, 11.93], [0.0, 1.66, 11.93], [-7.04, 6.64, 11.93], [0.0, 0.0, 14.28], [2.35, 4.98, 14.28], [0.0, 3.32, 14.28], [2.35, 3.32, 16.63], [0.0, 1.66, 16.63], [-7.04, 6.64, 16.63], [0.0, 0.0, 18.97], [2.35, 4.98, 18.97], [0.0, 3.32, 18.97], [2.35, 3.32, 21.32], [0.0, 1.66, 21.32], [-7.04, 6.64, 21.32], [0.0, 0.0, 23.67], [2.35, 4.98, 23.67], [0.0, 3.32, 23.67], [2.38, 3.32, 26.0], [0.01, 1.68, 25.93], [-7.06, 6.62, 26.03], [-0.11, 0.1, 28.32], [2.39, 4.97, 28.58], [0.18, 3.27, 28.24], [-2.35, 3.34, 7.22], [-0.0, 8.17, 7.2], [2.35, 6.6, 7.01], [0.0, 6.66, 9.54], [-2.35, 5.0, 9.57], [-4.69, 3.35, 9.55], [-2.35, 3.32, 11.93], [0.0, 8.3, 11.93], [2.35, 6.64, 11.93], [0.0, 6.64, 14.28], [-2.35, 4.98, 14.28], [-4.69, 3.32, 14.28], [-2.35, 3.32, 16.63], [0.0, 8.3, 16.63], [2.35, 6.64, 16.63], [0.0, 6.64, 18.97], [-2.35, 4.98, 18.97], [0.0, 9.96, 18.97], [-2.35, 3.32, 21.32], [0.0, 8.3, 21.32], [2.35, 6.64, 21.32], [0.0, 6.64, 23.67], [-2.35, 4.98, 23.67], [-4.69, 3.32, 23.67], [-2.33, 3.39, 26.12], [0.05, 8.34, 25.98], [2.37, 6.63, 26.01], [0.09, 6.69, 28.33], [-2.16, 4.94, 28.63], [-0.06, 9.96, 28.52], [0.22, 7.67, 40.95], [-4.87, 3.8, 40.93], [1.79, 6.57, 38.95], [-3.3, 2.7, 38.97], [0.22, 7.67, 36.93], [-1.73, 1.59, 36.94], [1.77, 6.56, 34.96], [-3.31, 2.7, 34.93], [0.21, 7.68, 32.95], [-1.73, 1.6, 32.97], [1.88, 6.53, 30.96], [-3.29, 2.59, 30.95], [-2.13, 4.36, 40.95], [-2.52, 7.12, 40.93], [-0.56, 3.25, 38.95], [-0.95, 6.01, 38.97], [-2.12, 4.35, 36.93], [0.61, 4.91, 36.94], [-0.55, 3.26, 34.96], [-0.97, 6.02, 34.93], [-2.16, 4.34, 32.95], [0.6, 4.9, 32.9], [-0.63, 3.24, 30.84], [-0.96, 5.99, 31.02], [-2.91, 9.89, 40.95], [-7.99, 6.01, 40.93], [-1.34, 8.78, 38.95], [-6.43, 4.91, 38.97], [-2.91, 9.89, 36.93], [-4.86, 3.8, 36.94], [-1.36, 8.78, 34.94], [-6.43, 4.9, 34.9], [-2.92, 9.89, 32.88], [-4.88, 3.79, 32.87], [-1.33, 8.75, 30.83], [-6.43, 4.94, 30.95], [-5.26, 6.57, 40.95], [-5.65, 9.33, 40.93], [-3.69, 5.46, 38.95], [-4.08, 8.23, 38.97], [-5.25, 6.57, 36.93], [-2.52, 7.12, 36.94], [-3.7, 5.48, 34.93], [-4.08, 8.23, 34.9], [-5.27, 6.6, 32.89], [-2.53, 7.13, 32.88], [-3.64, 5.4, 30.93], [-4.08, 8.24, 30.88], [3.35, 5.46, 40.95], [-1.74, 1.59, 40.93], [-4.47, 10.99, 38.95], [-0.17, 0.48, 38.97], [3.35, 5.46, 36.93], [-7.99, 6.01, 36.94], [-4.46, 10.98, 34.95], [-0.16, 0.49, 34.93], [3.33, 5.44, 32.98], [-7.98, 6.03, 32.91], [-4.49, 11.15, 30.82], [-0.18, 0.55, 31.17], [1.0, 2.14, 40.95], [0.61, 4.91, 40.93], [-6.82, 7.67, 38.95], [2.18, 3.8, 38.97], [1.0, 2.14, 36.93], [-5.65, 9.33, 36.94], [-6.8, 7.68, 34.95], [2.18, 3.79, 34.93], [1.05, 2.18, 32.93], [-5.63, 9.34, 32.82], [-6.89, 7.66, 30.77], [2.15, 3.82, 30.94]], "largest_force_eV_per_A": 0.024}, "notes_on_the_results": {"warnings": ["Alone, the slab of HoAuSn has states deep in its gap, as a face that isn't fully reconstructed does. Its bare levels, the dipole and the work may therefore be far from a real surface's, and so may the line-up where the crystals hardly bond.", "r²SCAN all but closes HoAuSn's gap, so its edges are less sure.", "The Fermi level has reached r²SCAN's own conduction band, whose carriers hold it back, so the barriers are less sure. The edges are read just behind the relaxed atoms.", "A negative barrier's size isn't reliable, since the edges were corrected after the charge had settled, and the k-mesh misses the band's extremum. It means that there is little or no barrier, and that the other is about the gap."]}, "run_times": ["structure search with the learned potential PET-MAD and D3 (162 atoms): 189 s on 16 vCPUs (AMD EPYC).", "r²SCAN+rVV10 potentials and edges of a bulk crystal in our DFT code (3 atoms): 5 s on 16 vCPUs (AMD EPYC).", "HSE06 band edges of a bulk crystal in our DFT code (3 atoms): 20 s on 16 vCPUs (AMD EPYC).", "r²SCAN+rVV10 relaxation of a slab in our DFT code, 3 runs (72 to 162 atoms): 84 to 523 s each on 16 vCPUs (Intel Xeon).", "r²SCAN+rVV10 single point of a slab in our DFT code (162 atoms): 511 s on 60 vCPUs (Intel Xeon).", "r²SCAN+rVV10 single point of a slab in our DFT code, 2 runs (72 to 90 atoms): 60 to 277 s each on 16 vCPUs (Intel Xeon)."]}